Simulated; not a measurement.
{"title": "Ordered monolayers of R–C≡CH (R = 1H,1H,2H,2H-perfluorodecyl) on bare Mo(110)", "method": "Plane-wave PAW DFT in VASP 6.6.1, at 0 K with no vibrations. rev-vdW-DF2 relaxed the structures, and r²SCAN+rVV10, optB88-vdW and BEEF-vdW are single points on those. The three vdW-DFs use VASP's recommended PAW datasets at 500 eV, and r²SCAN+rVV10 harder ones at 600 eV. The single points have real-space projectors, a dipole correction and on a metal a finer mesh of k-points than the relaxations. Smearing is Gaussian, of 0.15 eV on a metal and otherwise 0.03, and energies are extrapolated to none. At each density, rigid molecules with extended chains were packed from random starts, the learned potential PET-MAD-S with D3 relaxed and varied the best of those, and DFT relaxed the lowest few. The free molecule is the lowest of up to four conformers, with its chain extended.", "known_errors": "This kind of calculation missed our marks against measured monolayers, each of which was compared at its measured density, or else at the one with the lowest energy per molecule. For 33 layers the change of work function was off by 0.5 to 0.6 eV (69 to 87%, by the functional), mostly too negative, which is about as poor as guessing one value. Only 8 of those were measured from a clean face, and there rev-vdW-DF2 was off by 0.4 eV (56%). The tilts of 22 were off by 23° (109%), mostly too large. The thicknesses of 13 were off by 18%, and the densities of 18 by 19%, both mostly too small. The energies are unchecked. A second, harder search of 55 random layers found a packing over 0.1 eV lower for 3 of them, by up to 0.3 eV (16%). It moved their changes of work function, which depend strongly on the packing, by about 0.14 eV (12%) on average, and by up to 1.6 eV. Finer k-points moved 16 layers' energies by at most 0.02 eV (0.3% on average). The layer is a perfect crystal with at most three molecules in its cell, on a flat face. So small a cell can space the heads unevenly, which overstates a layer's crowding. A real layer has disordered chains, domains and pinholes, and may rebuild the face, as thiolates do on Cu, Ag and Au by binding adatoms. The search started from the stated form of the head, with acidic protons free to move, so another form may be lower. No barrier to forming the layer, or to its falling apart, was calculated. The energies leave out the entropy that a gas loses on binding, and any solvent, so they don't by themselves say which density forms. ", "face": {"name": "bare Mo(110)", "made": "The slab was cut from the bulk crystal, with 4 atomic layers. The lowest 2 are held at the bulk's places. It keeps the lattice constants of r²SCAN+rVV10, and was relaxed again in each layer's own cell."}, "molecule": {"formula": "C₁₂H₅F₁₇", "smiles": "C#CCCC(F)(F)C(F)(F)C(F)(F)C(F)(F)C(F)(F)C(F)(F)C(F)(F)C(F)(F)F", "R": "1H,1H,2H,2H-perfluorodecyl"}, "equation": "R–C≡CH → RCC* + ½ H₂", "notation": "* marks what is on the face, and a negative energy is downhill from the clean face and the gas. A tilt is from the face's normal, and the thickness runs from the clean face's highest atom to each molecule's highest, both other than H, and is averaged over the cell's molecules. The change of work function is that of the vacuum level over the face, against that under the slab.", "layers": [{"molecules_per_nm²": 3.58, "area_per_molecule_Å²": 28.0, "molecules_in_the_cell": 1, "k_points": "8×8", "energy_of_the_equation_per_molecule_eV": {"rev-vdW-DF2": -4.11, "r²SCAN+rVV10": -4.57, "optB88-vdW": -4.42, "BEEF-vdW": -3.8}, "energy_per_area_in_rev-vdW-DF2_eV_per_nm²": -14.7, "change_of_work_function_eV": {"rev-vdW-DF2": 0.65, "r²SCAN+rVV10": 0.62, "optB88-vdW": 0.7, "BEEF-vdW": 0.81}, "work_function_of_the_clean_slab_eV": {"rev-vdW-DF2": 4.86, "r²SCAN+rVV10": 4.76, "optB88-vdW": 4.85, "BEEF-vdW": 4.79}, "tilt_of_each_tail_degrees": [24], "thickness_Å": 13.9, "gauche_bonds_within_the_cell's_tails": 1, "each_molecule's_bonds_to_the_face_Å": ["C–Mo 2.03, C–Mo 2.18, C–Mo 2.19, C–Mo 2.21, C–Mo 2.32, C–Mo 2.33"], "packings_relaxed_with_the_potential": 56, "DFT's_other_packings_above_it_eV_per_molecule": [0.07, 0.07]}, {"molecules_per_nm²": 2.86, "area_per_molecule_Å²": 34.9, "molecules_in_the_cell": 1, "k_points": "6×8", "energy_of_the_equation_per_molecule_eV": {"rev-vdW-DF2": -4.07, "r²SCAN+rVV10": -4.49, "optB88-vdW": -4.38, "BEEF-vdW": -3.8}, "energy_per_area_in_rev-vdW-DF2_eV_per_nm²": -11.6, "change_of_work_function_eV": {"rev-vdW-DF2": 0.45, "r²SCAN+rVV10": 0.41, "optB88-vdW": 0.48, "BEEF-vdW": 0.58}, "work_function_of_the_clean_slab_eV": {"rev-vdW-DF2": 4.85, "r²SCAN+rVV10": 4.76, "optB88-vdW": 4.84, "BEEF-vdW": 4.79}, "tilt_of_each_tail_degrees": [47], "thickness_Å": 11.9, "gauche_bonds_within_the_cell's_tails": 0, "each_molecule's_bonds_to_the_face_Å": ["C–Mo 2.02, C–Mo 2.16, C–Mo 2.16, C–Mo 2.21, C–Mo 2.35, C–Mo 2.35"], "packings_relaxed_with_the_potential": 61, "DFT's_other_packings_above_it_eV_per_molecule": [0.03, 0.03]}, {"molecules_per_nm²": 2.38, "area_per_molecule_Å²": 41.9, "molecules_in_the_cell": 1, "k_points": "6×7", "energy_of_the_equation_per_molecule_eV": {"rev-vdW-DF2": -4.11, "r²SCAN+rVV10": -4.55, "optB88-vdW": -4.35, "BEEF-vdW": -3.77}, "energy_per_area_in_rev-vdW-DF2_eV_per_nm²": -9.8, "change_of_work_function_eV": {"rev-vdW-DF2": 0.02, "r²SCAN+rVV10": -0.05, "optB88-vdW": 0.04, "BEEF-vdW": 0.13}, "work_function_of_the_clean_slab_eV": {"rev-vdW-DF2": 4.83, "r²SCAN+rVV10": 4.76, "optB88-vdW": 4.85, "BEEF-vdW": 4.79}, "tilt_of_each_tail_degrees": [52], "thickness_Å": 11.0, "gauche_bonds_within_the_cell's_tails": 0, "each_molecule's_bonds_to_the_face_Å": ["C–Mo 2.02, C–Mo 2.19, C–Mo 2.19, C–Mo 2.20, C–Mo 2.34, C–Mo 2.34"], "packings_relaxed_with_the_potential": 80, "DFT's_other_packings_above_it_eV_per_molecule": [0.0, 0.06]}], "between_the_densities": {"molecules_per_nm²_with_the_lowest_energy_per_molecule": {"rev-vdW-DF2": 3.58, "r²SCAN+rVV10": 3.58, "optB88-vdW": 3.58, "BEEF-vdW": 2.86}, "one_density_is_within_0.05_eV_of_the_lowest_in_every_method": true, "energy_of_each_added_molecule_eV": {"from 2.38 to 2.86 per nm²": {"rev-vdW-DF2": -3.9, "r²SCAN+rVV10": -4.2, "optB88-vdW": -4.5, "BEEF-vdW": -4.0}, "from 2.86 to 3.58 per nm²": {"rev-vdW-DF2": -4.3, "r²SCAN+rVV10": -4.9, "optB88-vdW": -4.6, "BEEF-vdW": -3.8}}, "note": "An added molecule's energy is a small difference between two layers, which magnifies their errors several times."}, "structure_of_one_layer": {"molecules_per_nm²": 3.58, "cell_Å": [[5.446, 0.0, 0.0], [-1.815, 5.134, 0.0], [0.0, 0.0, 42.0]], "atoms_Å": ["Mo 0.91 1.28 1.00 held", "Mo 1.82 2.57 3.22 held", "Mo 2.72 3.86 5.41", "Mo -0.00 -0.02 7.65", "Mo 0.00 3.85 1.00 held", "Mo 2.72 0.00 3.22 held", "Mo 3.63 1.28 5.49", "Mo -0.93 2.59 7.63", "Mo 3.63 1.28 1.00 held", "Mo -0.91 2.57 3.22 held", "Mo 0.00 3.85 5.49", "Mo 2.76 -0.03 7.70", "Mo 2.72 3.85 1.00 held", "Mo 0.00 0.00 3.22 held", "Mo 0.91 1.28 5.46", "Mo 1.84 2.58 7.64", "C 6.91 0.89 8.98", "C 5.80 1.70 9.18", "C 5.16 2.24 10.44", "C 4.64 1.16 11.40", "C 3.74 1.80 12.43", "F 4.37 2.87 13.03", "F 2.61 2.32 11.80", "C 3.23 0.83 13.55", "F 4.31 0.19 14.09", "F 2.44 -0.10 12.93", "C 2.43 1.51 14.71", "F 3.22 2.44 15.30", "F 1.36 2.14 14.13", "C 1.81 0.59 15.84", "F 0.75 1.30 16.35", "F 1.33 -0.55 15.27", "C 2.72 0.18 17.06", "F 3.32 1.29 17.58", "F 3.69 -0.67 16.60", "C 1.94 -0.53 18.22", "F 1.02 0.34 18.74", "F 1.28 -1.61 17.71", "C 2.84 -1.02 19.41", "F 3.71 -1.96 18.95", "F 3.54 0.03 19.91", "C 2.05 -1.66 20.61", "F 1.27 -0.74 21.22", "F 1.28 -2.68 20.20", "F 2.96 -2.12 21.50", "H 4.31 2.90 10.16", "H 5.88 2.90 10.96", "H 4.05 0.40 10.85", "H 5.48 0.65 11.90"]}, "run_times": ["rev-vdW-DF2 relaxation of a molecule in VASP, with the learned potential PET-MAD-S choosing the steps (34 atoms): 715 s on 32 vCPUs (AMD EPYC).", "single points of a molecule in VASP, in rev-vdW-DF2, optB88-vdW, BEEF-vdW (34 atoms): 3,075 s on 32 vCPUs (AMD EPYC).", "single points of a molecule in VASP, in r²SCAN+rVV10 (34 atoms): 609 s on 32 vCPUs (AMD EPYC).", "single points of a molecule in VASP, in rev-vdW-DF2, optB88-vdW (34 atoms): 1,267 s on 32 vCPUs (AMD EPYC).", "rev-vdW-DF2 relaxation of a molecule in VASP, with the learned potential PET-MAD-S choosing the steps (2 atoms): 160 s on 8 vCPUs (AMD EPYC).", "single points of a molecule in VASP, in rev-vdW-DF2, optB88-vdW, BEEF-vdW (2 atoms): 206 s on 8 vCPUs (AMD EPYC).", "single points of a molecule in VASP, in r²SCAN+rVV10 (2 atoms): 183 s on 8 vCPUs (AMD EPYC).", "search over packings with the learned potential PET-MAD-S and D3, 3 runs (49 to 57 atoms): 193 to 232 s each on 16 vCPUs (Intel Xeon).", "rev-vdW-DF2 relaxation in VASP, with the learned potential PET-MAD-S choosing the steps, 13 runs (16 to 49 atoms): 1,084 to 4,277 s each on 16 vCPUs (AMD EPYC, Intel Xeon).", "single points in VASP, in rev-vdW-DF2, optB88-vdW, BEEF-vdW, 8 runs (16 to 49 atoms): 2,645 to 6,233 s each on 16 vCPUs (AMD EPYC, Intel Xeon).", "single points in VASP, in r²SCAN+rVV10, 6 runs (16 to 57 atoms): 3,114 to 7,201 s each on 32 vCPUs (AMD EPYC).", "single points in VASP, in rev-vdW-DF2, with spin (49 atoms): 1,517 s on 16 vCPUs (AMD EPYC).", "rev-vdW-DF2 relaxation in VASP, with the learned potential PET-MAD-S choosing the steps, 6 runs (53 to 57 atoms): 1,729 to 5,477 s each on 32 vCPUs (AMD EPYC).", "single points in VASP, in rev-vdW-DF2, optB88-vdW, BEEF-vdW, 4 runs (53 to 57 atoms): 2,827 to 3,864 s each on 32 vCPUs (AMD EPYC).", "single points in VASP, in rev-vdW-DF2, with spin, 2 runs (53 to 57 atoms): 1,106 to 1,376 s each on 32 vCPUs (AMD EPYC)."]}